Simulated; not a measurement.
{"title": "Electromigration: the electrons' wind on Zr as it jumps into a vacancy of Zr4Al3", "method": "Plane-wave PAW DFT, at 570 eV with a Fermi–Dirac smearing of 0.1 eV and no spin–orbit coupling, in a cell of 189 sites at the cold lattice. The functional is r²SCAN, and the jump's ends were shaken before they relaxed.", "host": {"formula": "Zr4Al3", "structure": "space group P6/mmm", "space group": "P6/mmm (191)", "a, b and c in r²SCAN, Å": [5.442, 5.442, 5.384]}, "jump": {"sites": "from the Zr site 2d to another", "length, Å": 3.14, "in units of a, b and c": [0.33, 0.67, 0.0]}, "no result": "Its path wasn't found. It crashed or passed its time limit.", "structures, in r²SCAN": {"crystal": {"primitive vectors, Å": [[0.0, 0.0, 5.3837], [5.4418, 0.0, 0.0], [-2.7209, 4.7128, 0.0]], "atoms, Å": ["Zr 0 0 1.4023", "Zr 0 0 3.9815", "Zr 0 3.1418 2.6919", "Zr 2.7209 1.5709 2.6919", "Al -1.3605 2.3564 0", "Al 2.7209 0 0", "Al 1.3605 2.3564 0"], "supercell, in primitive vectors": [[3, 0, 0], [0, 3, 0], [0, 0, 3]]}, "the jump's two sites, Å": [[-0.0, 3.1418, 2.6919], [0.0, 6.2837, 2.6919]]}, "run_times": ["r²SCAN relaxation of the perfect crystal (7 atoms): 14 s on 8 vCPUs (AMD EPYC).", "r²SCAN relaxations and nudged elastic band in the DFT code, in which at least one calculation stopped for want of memory (188 atoms): 6,557 s on 16 vCPUs (Intel Xeon 6975P-C).", "relaxations and nudged elastic band in the DFT code, with no result as it passed its time limit: 36,004 s on 32 vCPUs (Intel Xeon)."]}